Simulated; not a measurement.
{"material": "P-6m2 NbN(10-11) on P4/nmm SnO(001)", "family": "metals on semiconductors and insulators", "design": {"substrate": "SnO", "film": "NbN P-6m2", "fit": 1}, "method": "One abrupt interface between two stoichiometric slabs in vacuum, at 0 K, with the film strained to the substrate. Indices are on the axes of each space group's standard setting. Each crystal was relaxed beforehand in r²SCAN+rVV10 in VASP. The learned potential PET-MAD ranked its faces and endings, and with D3 chose the arrangement, and but for magnetic metals and some other magnets set the film's thinning and inner displacements and each slab's far face, which DFT holds as they are. r²SCAN+rVV10 in our DFT code (PAW, 480 eV, dipole correction) relaxed up to 6 Å on each side of the interface, and the same atoms of each slab alone, for up to three pairs of endings. The values are those of the pair with the highest work of separation less the cost of its two cuts, which is the potential's less what the bare slabs gain in DFT. Band edges are those of the unstrained bulk crystals in HSE06, plus any spin–orbit shift from r²SCAN in VASP, lined up by the atoms' potentials in each slab's middle, and followed to the interface along any field there.", "check_against_measurements": {"summary": "The barriers were compared with published measurements on 249 pairs, whatever face was measured and with a pair's two barriers related by its measured gap, and were 0.45 eV off for electrons and 0.53 for holes (root mean square), with the largest misses on wide gaps. Their differences between two substrates under one metal beat predicting none, though for electrons only narrowly without the gaps of over 5 eV, but those between two metals on one substrate didn't: they were 0.44 eV off against 0.38, though 70% of those measured at 0.2 eV or more had the right sign. The works were compared with those of 62 pairs, mostly from liquid drops on ceramics or glass and then raised by 28% (the median by which the solid metals' calculated surface energies exceed their liquids' measured surface tensions), and were 0.76 J/m² too high on average, most of all on nitrides, SiC and diamond, and their differences were worse than predicting none (1.04 against 0.54 J/m²). The dipole is unchecked. Where two metals' barriers were calculated to differ by 0.65 eV or more, the measured difference was typically a third of that, so a ranking of metals is the calculation's, and may not hold in real contacts. The 25 electron barriers that were calculated at 0.6 eV or less, with 1.5 eV or more for holes, were 0.5 eV too low on average. About a fifth of the library was added after this comparison: most of its magnets, ordered alloys and semimetals, every crystal of over 24 atoms, and those with Pr, Nd or a noble gas. Eleven electron barriers with those metals, seven of them Cr's, were then 0.77 eV off, or 0.43 without Cr on BN, which was 2.2 eV too low. Three more were stopped unfinished.", "properties": {"electron barrier": {"bar": "missed, with an error in a change of substrate of 0.63 eV, against a bar of 0.40 and 1.31 for predicting no change", "least_change_taken_as_resolved": "0.65 eV"}, "hole barrier": {"bar": "missed, with an error in a change of substrate of 0.80 eV, against a bar of 0.40 and 1.71 for predicting no change", "least_change_taken_as_resolved": "0.8 eV"}}, "failed": {"a barrier's change between two metals on one substrate": "an error of 0.44 eV, against a bar of 0.40 and 0.38 for predicting no change", "work of separation": "an error in a change of 1.04 J/m², against a bar of 0.45 and 0.54 for predicting no change"}}, "known_limit": "Against measurements of liquid metals on crystals with a gap, this method's works of separation did worse than predicting no change. They are those of ideal, clean faces, and can be many times the measured ones, above all on diamond, SiC and nitrides.", "warnings": ["Nothing tests how far the two crystals would react in time, or whether this interface could be grown. Other faces, endings or oxygen contents can give very different values."], "caution": "Some of these results are doubtful; see the notes after them.", "substrate": {"formula": "SnO", "space_group": "P4/nmm", "lattice_lengths_A": [3.797, 3.797, 4.771], "face": "(001)", "cells_in_the_ending": 1, "outer_planes_before_relaxing": "Sn, O₂ at 1.2 Å, Sn at 2.3 Å", "on_the_relaxed_bare_face": "each element's outermost atom lies at a depth of 0.0 Å for Sn and 1.2 Å for O", "hse06_gap_eV": 0.24, "r2scan_rvv10_gap_without_spin_orbit_coupling_eV": -0.01, "spin_orbit_coupling_included": true, "bare_ionisation_energy_eV": 4.37, "bare_electron_affinity_eV": 4.13}, "film": {"formula": "NbN", "space_group": "P-6m2", "lattice_lengths_A": [2.948, 2.948, 2.873], "face": "(10-11)", "cells_in_the_ending": 1, "outer_planes_before_relaxing": "Nb, N at 0.3 Å, Nb at 1.9 Å, N at 2.2 Å", "on_the_relaxed_bare_face": "each element's outermost atom lies at a depth of 0.0 Å for Nb and 0.3 Å for N", "note": "The lattice lengths are the unstrained crystal's, and the bare levels the strained film's.", "bare_work_function_eV": 3.44}, "fit": "5 cells of NbN(10-11) on 4 of SnO(001), with [10-1-2] along [100], in 57.7 Å² and 150 atoms; the film is strained by +3.0% and −1.2% in the plane and −0.4% along its normal", "values": {"electron_barrier_eV": -0.23, "hole_barrier_eV": 0.48, "work_of_separation_J_per_m2": 1.56, "shortest_distance_across_A": 2.82, "interface_dipole_eV": -0.45}, "standard_errors": {"electron_barrier_eV": 0.23, "hole_barrier_eV": 0.23, "interface_dipole_eV": 0.23}, "definitions": {"electron_barrier_eV": "The substrate's conduction edge less the Fermi level.", "hole_barrier_eV": "The Fermi level less the substrate's valence edge.", "work_of_separation_J_per_m2": "The energy to part the interface into two relaxed slabs, with the film still strained.", "shortest_distance_across_A": "The shortest distance between an atom of the substrate and one of the film.", "interface_dipole_eV": "How far joining raises the film's levels against the substrate's, from where a common vacuum level puts them.", "standard_errors": "Rough allowances for tied endings, a field in a slab, charge in r²SCAN's bands or a semimetal's gap on the k-mesh. They aren't statistical, and leave out the method's own error."}, "search": ["the learned potential PET-MAD, with D3's dispersion, relaxed 32 placings, and has a work of separation of 1.59 J/m² for this one", "SnO ends, before relaxing and in one cell of its face, in Sn, O₂ at 1.2 Å, Sn at 2.3 Å", "NbN ends, before relaxing and in one cell of its face, in Nb, N at 0.3 Å, Nb at 1.9 Å, N at 2.2 Å"], "other_endings": [], "bonding": "shortest distance across 2.82 Å (Nb–Sn, the film's atom first); contacts within 1.17 times their covalent radii and 0.7 Å of both atoms' shortest: Nb–Sn 10.4 per nm² at 2.82–3.43 Å", "structure": {"cell_A": [[-7.594, 0.0, 0.0], [-3.797, -7.594, 0.0], [0.0, 0.0, 50.4]], "symbols": "Sn O O Sn Sn O O Sn Sn O O Sn Sn O O Sn Sn O O Sn Sn O O Sn Sn O O Sn Sn O O Sn Sn O O Sn Sn O O Sn Sn O O Sn Sn O O Sn Sn O O Sn Sn O O Sn Sn O O Sn Sn O O Sn Sn O O Sn Sn O O Sn Sn O O Sn Sn O O Sn N Nb N Nb N Nb N Nb N Nb N Nb N Nb N Nb N Nb N Nb N Nb N Nb N Nb N Nb N Nb N Nb N Nb N Nb N Nb N Nb N Nb N Nb N Nb N Nb N Nb N Nb N Nb N Nb N Nb N Nb N Nb N Nb N Nb N Nb N Nb", "substrate_atoms": 80, "positions_from_the_learned_potential_A": [[-7.6, -1.9, 7.24], [-7.6, -3.79, 8.4], [-5.7, -1.9, 8.4], [-5.7, -3.79, 9.56], [-7.59, -1.9, 12.15], [-7.59, -3.8, 13.3], [-5.7, -1.9, 13.3], [-5.7, -3.8, 14.45], [-7.59, -1.9, 16.92], [-7.59, -3.8, 18.07], [-5.7, -1.9, 18.07], [-5.7, -3.8, 19.22], [-7.59, -1.9, 21.69], [-7.59, -3.8, 22.84], [-5.7, -1.9, 22.84], [-5.7, -3.8, 23.99], [-7.59, -1.92, 26.52], [-7.55, -3.8, 27.76], [-5.69, -1.85, 27.66], [-5.67, -3.75, 28.85], [-3.8, -1.9, 7.24], [-3.8, -3.79, 8.4], [-1.9, -1.9, 8.4], [-1.9, -3.79, 9.56], [-3.8, -1.9, 12.15], [-3.8, -3.8, 13.3], [-1.9, -1.9, 13.3], [-1.9, -3.8, 14.45], [-3.8, -1.9, 16.92], [-3.8, -3.8, 18.07], [-1.9, -1.9, 18.07], [-1.9, -3.8, 19.22], [-3.8, -1.9, 21.69], [-3.8, -3.8, 22.84], [-1.9, -1.9, 22.84], [-1.9, -3.8, 23.99], [-3.79, -1.9, 26.52], [-3.84, -3.78, 27.73], [-1.89, -1.96, 27.66], [-9.49, -3.82, 28.81], [-7.6, -5.69, 7.24], [-7.6, -7.59, 8.4], [-5.7, -5.69, 8.4], [-5.7, -7.59, 9.56], [-7.59, -5.7, 12.15], [-3.8, 0.0, 13.3], [-5.7, -5.7, 13.3], [-1.9, 0.0, 14.45], [-7.59, -5.7, 16.92], [-3.8, 0.0, 18.07], [-5.7, -5.7, 18.07], [-1.9, 0.0, 19.22], [-7.59, -5.7, 21.69], [-3.8, 0.0, 22.84], [-5.7, -5.7, 22.84], [-1.9, 0.0, 23.99], [-7.55, -5.7, 26.57], [-3.75, -0.01, 27.76], [-5.68, -5.7, 27.86], [-1.87, -0.06, 28.85], [-3.8, -5.69, 7.24], [-3.8, -7.59, 8.4], [-9.5, -5.69, 8.4], [-9.5, -7.59, 9.56], [-3.8, -5.7, 12.15], [0.0, 0.0, 13.3], [-9.49, -5.7, 13.3], [-5.7, 0.0, 14.45], [-3.8, -5.7, 16.92], [0.0, 0.0, 18.07], [-9.49, -5.7, 18.07], [-5.7, 0.0, 19.22], [-3.8, -5.7, 21.69], [0.0, 0.0, 22.84], [-9.49, -5.7, 22.84], [-5.7, 0.0, 23.99], [-3.83, -5.7, 26.55], [-0.05, -0.03, 27.72], [-9.5, -5.7, 27.57], [-9.49, -7.59, 28.81], [-5.02, -4.19, 43.16], [-3.59, -5.71, 42.91], [-3.01, -4.19, 41.34], [-5.18, -4.19, 41.04], [-4.67, -5.71, 39.43], [-3.06, -4.19, 39.12], [-10.14, -5.71, 37.54], [-4.73, -5.71, 37.22], [-4.22, -4.19, 35.64], [-10.2, -5.71, 35.32], [-5.89, -5.71, 33.72], [-4.27, -4.19, 33.38], [-3.81, -5.7, 31.87], [-9.71, -7.22, 31.54], [-8.82, -2.67, 43.16], [-7.38, -4.19, 42.91], [-6.81, -2.67, 41.34], [-1.38, -2.67, 41.04], [-8.47, -4.19, 39.43], [-6.86, -2.67, 39.12], [-6.34, -4.19, 37.54], [-8.53, -4.19, 37.22], [-8.02, -2.67, 35.64], [-6.4, -4.18, 35.32], [-2.1, -4.19, 33.76], [-8.07, -2.67, 33.39], [-7.59, -4.19, 31.9], [-5.95, -5.71, 31.54], [-5.02, -1.15, 43.16], [-3.59, -2.67, 42.91], [-3.01, -1.15, 41.34], [-5.18, -1.15, 41.04], [-4.67, -2.67, 39.43], [-3.06, -1.15, 39.12], [-2.55, -2.67, 37.54], [-4.73, -2.67, 37.22], [-4.22, -1.15, 35.64], [-2.6, -2.67, 35.32], [-5.9, -2.66, 33.74], [-4.27, -1.16, 33.39], [-3.79, -2.67, 31.89], [-2.12, -4.19, 31.54], [-5.02, -7.23, 43.16], [-7.38, -1.15, 42.91], [-10.6, -7.23, 41.34], [-5.18, -7.23, 41.04], [-0.88, -1.15, 39.43], [-10.66, -7.23, 39.12], [-6.34, -1.15, 37.54], [-0.93, -1.15, 37.22], [-4.22, -7.22, 35.64], [-6.4, -1.15, 35.32], [-2.1, -1.15, 33.74], [-4.27, -7.22, 33.38], [-7.59, -1.15, 31.89], [-5.93, -2.66, 31.53], [-8.82, -5.71, 43.16], [-7.38, -7.23, 42.91], [-6.81, -5.71, 41.34], [-8.98, -5.71, 41.04], [-8.47, -7.23, 39.43], [-6.86, -5.71, 39.12], [-6.34, -7.23, 37.54], [-8.53, -7.23, 37.22], [-8.02, -5.71, 35.64], [-6.4, -7.23, 35.32], [-9.7, -7.22, 33.76], [-8.07, -5.71, 33.4], [-7.59, -7.22, 31.9], [-2.14, -1.16, 31.53]], "relaxed_positions_A": [[-7.6, -1.9, 7.24], [-7.6, -3.79, 8.4], [-5.7, -1.9, 8.4], [-5.7, -3.79, 9.56], [-7.59, -1.9, 12.15], [-7.59, -3.8, 13.3], [-5.7, -1.9, 13.3], [-5.7, -3.8, 14.45], [-7.59, -1.9, 16.92], [-7.59, -3.8, 18.07], [-5.7, -1.9, 18.07], [-5.7, -3.8, 19.22], [-7.59, -1.9, 21.69], [-7.59, -3.8, 22.84], [-5.7, -1.9, 22.84], [-5.7, -3.8, 23.99], [-7.62, -1.9, 26.43], [-7.58, -3.79, 27.67], [-5.72, -1.83, 27.55], [-5.72, -3.7, 28.81], [-3.8, -1.9, 7.24], [-3.8, -3.79, 8.4], [-1.9, -1.9, 8.4], [-1.9, -3.79, 9.56], [-3.8, -1.9, 12.15], [-3.8, -3.8, 13.3], [-1.9, -1.9, 13.3], [-1.9, -3.8, 14.45], [-3.8, -1.9, 16.92], [-3.8, -3.8, 18.07], [-1.9, -1.9, 18.07], [-1.9, -3.8, 19.22], [-3.8, -1.9, 21.69], [-3.8, -3.8, 22.84], [-1.9, -1.9, 22.84], [-1.9, -3.8, 23.99], [-3.83, -1.91, 26.43], [-3.89, -3.78, 27.67], [-1.92, -1.99, 27.53], [-9.5, -3.8, 28.75], [-7.6, -5.69, 7.24], [-7.6, -7.59, 8.4], [-5.7, -5.69, 8.4], [-5.7, -7.59, 9.56], [-7.59, -5.7, 12.15], [-3.8, 0.0, 13.3], [-5.7, -5.7, 13.3], [-1.9, 0.0, 14.45], [-7.59, -5.7, 16.92], [-3.8, 0.0, 18.07], [-5.7, -5.7, 18.07], [-1.9, 0.0, 19.22], [-7.59, -5.7, 21.69], [-3.8, 0.0, 22.84], [-5.7, -5.7, 22.84], [-1.9, 0.0, 23.99], [-7.56, -5.7, 26.52], [-3.78, -0.02, 27.67], [-5.73, -5.71, 27.88], [-1.93, -0.13, 28.81], [-3.8, -5.69, 7.24], [-3.8, -7.59, 8.4], [-9.5, -5.69, 8.4], [-9.5, -7.59, 9.56], [-3.8, -5.7, 12.15], [0.0, 0.0, 13.3], [-9.49, -5.7, 13.3], [-5.7, 0.0, 14.45], [-3.8, -5.7, 16.92], [0.0, 0.0, 18.07], [-9.49, -5.7, 18.07], [-5.7, 0.0, 19.22], [-3.8, -5.7, 21.69], [0.0, 0.0, 22.84], [-9.49, -5.7, 22.84], [-5.7, 0.0, 23.99], [-3.89, -5.7, 26.54], [-0.09, -0.04, 27.68], [-9.52, -5.7, 27.49], [-9.5, -7.6, 28.75], [-5.0, -4.18, 43.17], [-3.56, -5.71, 42.92], [-2.98, -4.19, 41.35], [-5.15, -4.18, 41.05], [-4.65, -5.7, 39.45], [-3.04, -4.18, 39.13], [-10.11, -5.7, 37.55], [-4.7, -5.7, 37.23], [-4.19, -4.18, 35.65], [-10.16, -5.7, 35.33], [-5.87, -5.7, 33.72], [-4.23, -4.18, 33.41], [-3.77, -5.7, 31.92], [-9.7, -7.25, 31.55], [-8.79, -2.67, 43.17], [-7.36, -4.19, 42.92], [-6.78, -2.67, 41.35], [-1.36, -2.67, 41.05], [-8.44, -4.18, 39.45], [-6.83, -2.67, 39.13], [-6.32, -4.18, 37.55], [-8.5, -4.18, 37.23], [-7.98, -2.66, 35.65], [-6.37, -4.18, 35.33], [-2.07, -4.19, 33.76], [-8.03, -2.65, 33.41], [-7.57, -4.18, 31.92], [-5.89, -5.71, 31.58], [-5.0, -1.15, 43.17], [-3.56, -2.67, 42.92], [-2.98, -1.15, 41.35], [-5.15, -1.15, 41.05], [-4.65, -2.66, 39.45], [-3.04, -1.15, 39.13], [-2.52, -2.66, 37.55], [-4.7, -2.66, 37.23], [-4.19, -1.15, 35.65], [-2.57, -2.66, 35.34], [-5.87, -2.66, 33.75], [-4.24, -1.15, 33.41], [-3.77, -2.67, 31.93], [-2.1, -4.15, 31.55], [-5.0, -7.22, 43.17], [-7.36, -1.15, 42.92], [-10.58, -7.22, 41.35], [-5.15, -7.22, 41.05], [-0.85, -1.15, 39.45], [-10.63, -7.22, 39.13], [-6.32, -1.14, 37.55], [-0.91, -1.14, 37.23], [-4.19, -7.22, 35.65], [-6.37, -1.14, 35.34], [-2.07, -1.15, 33.75], [-4.23, -7.22, 33.41], [-7.57, -1.14, 31.93], [-5.91, -2.67, 31.53], [-8.79, -5.7, 43.17], [-7.36, -7.22, 42.92], [-6.78, -5.7, 41.35], [-8.95, -5.7, 41.05], [-8.44, -7.22, 39.45], [-6.83, -5.7, 39.13], [-6.32, -7.22, 37.55], [-8.5, -7.22, 37.23], [-7.98, -5.7, 35.65], [-6.37, -7.22, 35.33], [-9.66, -7.21, 33.76], [-8.04, -5.7, 33.41], [-7.56, -7.23, 31.92], [-2.11, -1.12, 31.53]], "largest_force_eV_per_A": 0.074}, "notes_on_the_results": {"warnings": ["r²SCAN all but closes SnO's gap, so its edges are less sure.", "The Fermi level has reached r²SCAN's own conduction band, whose carriers hold it back, so the barriers are less sure. The edges are read just behind the relaxed atoms.", "A negative barrier's size isn't reliable, since the edges were corrected after the charge had settled, and the k-mesh misses the band's extremum. It means that there is little or no barrier, and that the other is about the gap."]}, "run_times": ["structure search with the learned potential PET-MAD and D3 (150 atoms): 408 s on 16 vCPUs (AMD EPYC).", "r²SCAN+rVV10 potentials and edges of a bulk crystal in our DFT code (4 atoms): 7 s on 16 vCPUs (Intel Xeon).", "HSE06 band edges of a bulk crystal in our DFT code (4 atoms): 8 s on 16 vCPUs (AMD EPYC).", "r²SCAN+rVV10 relaxation of a slab in our DFT code, 3 runs (70 to 150 atoms): 71 to 392 s each on 16 vCPUs (AMD EPYC).", "r²SCAN+rVV10 single point of a slab in our DFT code (150 atoms): 476 s on 60 vCPUs (Intel Xeon).", "r²SCAN+rVV10 single point of a slab in our DFT code, 2 runs (70 to 80 atoms): 74 to 128 s each on 16 vCPUs (AMD EPYC)."]}